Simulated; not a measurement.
{"formula": "Sr2TaN3", "space_group": "Cmc2_1", "property": "elastic stiffness", "method": {"name": "r²SCAN, from the stresses under strains of about 1% with the atoms relaxed, at 0 K", "program": "dft", "known_error": "In our tests of r²SCAN on semiconductors and insulators without moments, the bulk modulus was typically 6% from the measured one (167 crystals), and the shear modulus 4%, mostly too high (57)."}, "notes": ["The constants are the independent ones, in Voigt's notation, with x along a and y in the plane of a and b.", "The first three moduli are a polycrystal's, as Hill's means of Reuss's and Voigt's bounds, and they give the sound speeds and the Debye temperature. The hydrostatic bulk modulus is a single crystal's, in the limit of zero pressure. The minimum conductivity is Cahill's estimate of what vibrations alone would carry in the same solid fully disordered, at high temperature, and isn't the crystal's.", "An elastically stable crystal can still have unstable vibrations.", "The values leave out spin–orbit coupling.", "The remaining notes are on the crystal's structure and ground state.", "The gap in r²SCAN is typically 20 to 30% too narrow, by our tests."], "values": {"bulk_modulus_GPa": 90.5, "shear_modulus_GPa": 33.0, "young_modulus_GPa": 88.3, "poisson_ratio": 0.34, "elastically_stable": true, "elastic_constants_GPa": {"C11": 140, "C12": 84.0, "C13": 63.5, "C22": 147, "C23": 74.0, "C33": 105, "C44": 54.9, "C55": 47.2, "C66": 19.3}, "density_g_per_cm3": 5.86, "hydrostatic_bulk_modulus_GPa": 88.3, "bulk_modulus_bounds_GPa": [88.3, 92.7], "shear_modulus_bounds_GPa": [30.4, 35.6], "universal_anisotropy_index": 0.91, "bulk_over_shear_modulus": 2.74, "young_moduli_along_x_y_z_GPa": [85.6, 79.4, 62.5], "linear_compressibilities_along_x_y_z_per_TPa": [3.18, 1.79, 6.36], "longitudinal_sound_speed_km_per_s": 4.79, "transverse_sound_speed_km_per_s": 2.37, "mean_sound_speed_km_per_s": 2.66, "debye_temperature_K": 298, "minimum_lattice_thermal_conductivity_W_per_m_K": 0.75}, "structure": {"cell": {"a": 11.783, "b": 6.869, "c": 5.579}, "sites": [["Sr", "8b", 0.1612, 0.1703, 0], ["Ta", "4a", 0, 0.345, 0.4732], ["N", "4a", 0, 0.3933, 0.1271], ["N", "8b", 0.1366, 0.198, 0.5318]], "relaxed_in": "r²SCAN", "starting_structure": "a guess, made by putting other elements into another crystal's structure, and relaxing or resizing it with learned potentials"}, "ground_state": {"method": "r²SCAN", "program": "dft", "energy_above_hull_meV_per_atom": 0, "magnetic_order": "none"}, "run_times": {"this_property": ["r²SCAN relaxation in a fixed cell for the elastic constants, 7 runs (12 atoms, 96 k-points): from 8 s (1 step) to 17 s (5 steps) on 16 vCPUs (AMD EPYC), summing to 93 s."]}}